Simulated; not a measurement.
{"formula": "K3RhO4", "space_group": "P-1", "property": "magnetic ground state among collinear orders", "method": {"name": "r²SCAN", "program": "dft", "known_error": "On insulators without a U in our tests, it told rightly whether a magnet has a net moment or is an antiferromagnet in 124 of 135, missed measured ordered moments by 0.4 μB on average, and gave an order to 9 of 22 that really have none. Its competing phases and elements may have used any of our builds. Put on one zero, their energies agreed within 0.13 meV per atom in nine of ten, but about one magnetic run in fifty ended in another state."}, "caution": "Some of these results are doubtful; see the notes after them.", "values": {"magnetic_order": "none", "kind_of_order_is_decided_in_this_method": true, "net_moment_μB_per_formula_unit": 0.0}, "structure": {"cell": {"a": 6.238, "b": 6.33, "c": 7.432, "alpha": 102.96, "beta": 94.83, "gamma": 105.77}, "sites": [["K", "2i", 0.1608, 0.2864, 0.4601], ["K", "2i", 0.1635, 0.2762, 0.9758], ["K", "2i", 0.3336, 0.7249, 0.8415], ["Rh", "2i", 0.3472, 0.8162, 0.3251], ["O", "2i", 0.0605, 0.5765, 0.263], ["O", "2i", 0.2678, 0.976, 0.1648], ["O", "2i", 0.3284, 0.9192, 0.5732], ["O", "2i", 0.4999, 0.385, 0.7603]], "relaxed_in": "r²SCAN", "starting_structure": "a guess, made by putting other elements into another crystal's structure, and relaxing or resizing it with learned potentials"}, "ground_state": {"method": "r²SCAN", "program": "dft", "energy_above_hull_meV_per_atom": 0}, "notes_on_the_results": {"notes": ["No moments survive from a start with parallel spins.", "In our tests on compounds of Rh, Ir, Pd, Pt or Au with oxygen or a halogen, so narrow a gap in r²SCAN was typically 45 to 65% narrower than HSE06's, which may itself be too wide."]}}